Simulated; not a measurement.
{"series": "Adsorption of InMe3 on wurtzite ZnO(10-10)", "what_changes": "how the surface is ended", "about": "These values are gathered from the members' own records, and the series may have further members that aren't given here. A pair of members is compared in the methods that have both. The methods disagree on it if two put it in opposite orders, each by more than any stated margin, and it's otherwise too close to tell if one is within that margin. Signs are counted likewise. A percentage is null where the mean size is within the margin. Agreement between methods doesn't show that they're right.", "quantities": [{"quantity": "adsorption energy, in eV", "methods_and_checks": ["Plane-wave PAW DFT, with one adsorbate in a periodic slab's cell. A learned potential proposed the poses, r²SCAN+rVV10 relaxed the best, and the other functionals took its lowest structure, which they relaxed again on metals and left as it was elsewhere, so another form may be lower in them. Each value is for the lowest structure found in which the adsorbate stays whole, counted from the clean slab and the free adsorbate, and is negative for binding. A member that reacted in every start, or in effect in its lowest structure, is missing. Reactions weren't searched for and no barrier was calculated, so a member with no remark on a lower product may be only metastable too. Members can also differ in their cell, as each one's coverage shows, and unlike surfaces in their slab's thickness and in how fully they're ended."], "members": [{"member": "bare wurtzite ZnO(10-10)", "note": "0.7 per nm²; C bonded to the surface's Zn at 2.04 Å, with 1 In–C bond much stretched; the search also met a lower product of a reaction, at -2.08 eV in r²SCAN+rVV10; its class is unchecked against measurements; its own record has a doubt", "r²SCAN+rVV10": -1.92, "rev-vdW-DF2": -1.64, "RPBE-D3": -1.8, "HSE06-D3": -1.94, "ωB97M-V": -1.85}, {"member": "fluorinated wurtzite ZnO(10-10), with 11.9 F per nm²", "note": "0.7 per nm²; C bonded to the surface's Zn at 1.98 Å, with 1 In–C bond much stretched, with 1 Zn–O bond of the slab opened; counted from a metastable form of the clean slab; the search also met a lower product of a reaction, at -1.88 eV in r²SCAN+rVV10; its class is unchecked against measurements; its own record has a doubt", "rev-vdW-DF2": -1.23, "RPBE-D3": -1.19, "HSE06-D3": -1.23, "ωB97M-V": -1.29}, {"member": "hydroxylated wurtzite ZnO(10-10), with 3.0 terminal OH, 3.0 bridging OH and 3.0 H₂O per nm²", "note": "0.7 per nm²; In bonded to the surface's O at 2.26 Å, with 1 O–H bond of the slab opened; its class is unchecked against measurements", "r²SCAN+rVV10": -1.07, "rev-vdW-DF2": -0.81, "RPBE-D3": -0.92, "HSE06-D3": -1.04, "ωB97M-V": -1.02}]}]}